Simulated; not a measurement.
{"property": "how strain changes a point defect's energies", "host": "monoclinic HfO2", "formula": "HfO2", "defect": "C on a site of O paired with Lu on a site of Hf", "symbol": "C_O–Lu_Hf", "method": "Plane-wave PAW DFT, in a supercell of 144 sites with one k-point away from Γ, Gaussian smearing of 0.01 eV and no symmetry, at 0 K and without vibrations, dispersion or spin–orbit coupling. Each charge starts from its own lowest site, structure and spin, which a search of many sites, rebonded shapes and random moves had found in r²SCAN and HSE06, without strain and with an older build. HSE06 relaxed the atoms to 0.005 eV/Å without strain, and to 0.01 at each strain of the series. DD-r²SCAN and r²SCAN each moved the atoms again, without strain. Each method has its own lattice and elastic constants, and its cutoff's middle is 510 eV in HSE06, 570 eV in DD-r²SCAN and 570 eV in r²SCAN. DD-r²SCAN is a dielectric-dependent global hybrid on r²SCAN, whose 22.0% of exact exchange is the inverse of r²SCAN's optical permittivity. Each relaxed cell was searched for lower electronic states, with an open shell's net spin held. A strained one starts from the unstrained structure and magnetic order, so another form may come lower under strain. Dipoles come from the stress less the perfect supercell's, averaged over the defect's own symmetry. Charged formation energies have Kumagai and Oba's correction, with r²SCAN's static permittivity and its slope in the strain. Their dipoles take the band edge's own slope, in place of the program's estimated offset.", "known_error": "Against measurements, and as a share of their mean size, HSE06 missed the volumes of 12 dopants in Si, Ge, GaAs and diamond by 20% on average, the pressure shifts of 16 levels in Si, Ge, GaAs and InP by 19%, and the traceless dipoles of 6 defects in Si and diamond by 26%, with every clear sign right. Most of those levels' shifts are largely the band's own. No other host was checked, and so no oxide or nitride.", "definitions": "Strain and stress are positive in tension. The conventional cell's a lies along x and its b in the plane of x and y, and tensors are listed as xx, yy, zz, yz, xz and xy. The elastic dipole is minus the formation energy's slope in the strain, with the atoms' chemical potentials fixed. The relaxation volume is that energy's slope in the pressure, where 1 Å³ is 6.24 meV/GPa. It's the crystal's change of volume at a fixed number of sites. An atom's listed neighbours are only its nearest, and may leave out bonds that are over about a tenth longer. A charged defect's values depend on where its electrons go, and have the Fermi level tied to the valence band's top unless they name the conduction band. Where a strain splits either edge, dipoles and slopes take its mean, while the series takes the highest valence state and the lowest conduction one. Under biaxial strain the crystal is a film on the named plane with a free face, and under uniaxial stress a bar along the named direction with free sides, both by linear elasticity. The values hold only for the printed form and its copies under the host's symmetry. Any form on an unlike site or along an unlike bond wasn't strained, though it can lie close in energy and have slopes of the other sign.", "notes": ["By the search it can also take the charge -3 and +5, at which it wasn't strained.", "All the methods share a supercell and k-point that needn't have the host's symmetry. Where an unpaired electron has nearly equal orbitals to choose from, that can pick one or turn the dipole."], "host_crystal": {"space_group": "P2_1/c", "a_b_c_Å": {"HSE06": [5.127, 5.174, 5.302], "DD-r²SCAN": [5.102, 5.164, 5.274], "r²SCAN": [5.113, 5.182, 5.295]}, "β_in_HSE06_degrees": 99.6, "volume_per_atom_Å3": {"HSE06": 11.56, "DD-r²SCAN": 11.42, "r²SCAN": 11.53}, "bulk_modulus_GPa": {"HSE06": 209, "DD-r²SCAN": 202, "r²SCAN": 195}, "elastic_constants_in_HSE06_GPa": {"C11": 358, "C12": 180, "C13": 107, "C15": 45, "C22": 421, "C23": 174, "C25": -9, "C33": 305, "C35": 2, "C44": 97, "C46": -11, "C55": 101, "C66": 141}, "band_gap_eV": {"HSE06": 5.72, "DD-r²SCAN": 6.59, "r²SCAN": 4.59}, "gap_under_pressure_meV_per_GPa": {"HSE06": 0.4, "DD-r²SCAN": 7.8, "r²SCAN": 5.4}, "dipole_to_add_per_unit_charge_for_the_conduction_band_in_HSE06_eV": [0.9, 1.7, -2.1, 0.0, -2.7, 0.0]}, "states": [{"charge": 3, "net_spin_μB": 0, "structure_in_HSE06": {"point_group_within_0.1_Å": "1", "in_words": "One Lu has 6 O at 2.11 to 2.28 Å, and lies 0.21 Å from a site of Hf, which in the perfect crystal has 7 neighbours at a mean 2.15 Å. One C lies between the sites, with 2 O at 1.30 to 1.31 Å. A site of O, which in the perfect crystal has 3 neighbours at a mean 2.08 Å, is empty, with 1 Lu at 2.25 Å and 2 Hf at 2.31 to 2.32 Å from its middle. The host's other largest moves are O by 0.49 Å, O by 0.47 Å, O by 0.44 Å and Hf by 0.33 Å.", "nearest_atoms_Å": ["Lu 0.54 -0.63 0.62", "C -2.38 -0.43 -0.44", "O -2.74 -1.34 0.42", "O -3.07 0.67 -0.26", "O -0.05 0.75 -0.98", "O 2.48 -1.47 0.78", "O -0.06 -2.03 -0.93", "O 1.46 0.33 2.36", "O -0.70 -2.06 1.75", "O -1.04 0.70 1.59", "Hf 3.78 2.22 0.14", "Hf 1.10 1.81 -2.25", "Hf -4.80 -0.48 0.62"]}, "Bader_charges_and_volumes_in_HSE06": "Lu +2.23 e and 12.0 Å³; C +1.19 e and 6.2 Å³; the perfect host's Hf +2.77 e and 9.8 Å³; the perfect host's O -1.39 e and 12.5 Å³", "elastic_dipole_eV": {"HSE06": [10.4, 19.4, 14.0, 0.7, 4.8, 5.2], "DD-r²SCAN": [9.3, 19.4, 11.4, 0.6, 5.2, 5.2], "r²SCAN": [9.5, 18.7, 11.6, 0.5, 4.8, 4.9]}, "relaxation_volume_Å3": {"HSE06": 9.5, "DD-r²SCAN": 7.7, "r²SCAN": 8.3}, "relaxation_volume_with_the_Fermi_level_at_the_conduction_band_Å3": {"HSE06": 9.7, "DD-r²SCAN": 11.4, "r²SCAN": 10.9}, "slopes_of_the_formation_energy": {"meV_per_%_of_biaxial_strain": {"(0 0 1)": {"HSE06": -153, "DD-r²SCAN": -164, "r²SCAN": -157}}, "meV_per_%_of_strain_under_uniaxial_stress": {"[1 0 0]": {"HSE06": 11, "DD-r²SCAN": 19, "r²SCAN": 13}}}}, {"charge": 2, "net_spin_μB": 1, "structure_in_HSE06": {"point_group_within_0.04_Å": "1", "in_words": "One Lu has 6 O at 2.12 to 2.27 Å and 1 C at 2.65 Å, and lies 0.15 Å from a site of Hf, which in the perfect crystal has 7 neighbours at a mean 2.15 Å. One C lies between the sites, with 2 O at 1.36 to 1.41 Å and 1 Hf at 2.30 Å. One O lies between the sites, with 1 C at 1.36 Å, 1 Hf at 2.14 Å and 1 Lu at 2.27 Å. A site of O, which in the perfect crystal has 3 neighbours at a mean 2.08 Å, is empty, with 1 Lu at 2.18 Å and 2 Hf at 2.21 to 2.29 Å from its middle. A site of O, which in the perfect crystal has 3 neighbours at a mean 2.08 Å, is empty, with 2 Hf at 2.18 to 2.23 Å and 1 Lu at 2.20 Å from its middle. The host's other largest moves are O by 0.78 Å. The largest moments, in μB, are 0.42 on C, 0.13 on O, 0.13 on Hf and 0.10 on O.", "nearest_atoms_Å": ["Lu -0.93 1.19 -0.62", "O 0.37 -0.67 -0.37", "C 0.38 -0.48 0.98", "O 0.56 -1.66 1.73", "O 0.95 2.11 -0.26", "O -1.58 2.59 -2.10", "Hf 2.19 -1.59 -1.01", "Hf 1.72 1.53 1.57", "O -2.00 2.65 0.61", "Hf -1.57 -1.11 2.03", "O -1.85 -0.04 -2.26", "O -2.47 -0.05 0.46", "Hf -0.48 -1.19 -3.35"]}, "Bader_charges_and_volumes_in_HSE06": "Lu +2.23 e and 11.7 Å³; C +0.50 e and 8.9 Å³; O -1.30 e and 11.9 Å³", "elastic_dipole_eV": {"HSE06": [6.9, 8.8, 1.5, 3.4, 4.3, -0.6], "DD-r²SCAN": [5.9, 8.5, -0.9, 3.2, 4.6, -0.4], "r²SCAN": [6.1, 8.0, -0.4, 3.0, 4.3, -0.5]}, "relaxation_volume_Å3": {"HSE06": 2.9, "DD-r²SCAN": 1.1, "r²SCAN": 1.5}, "relaxation_volume_with_the_Fermi_level_at_the_conduction_band_Å3": {"HSE06": 3.0, "DD-r²SCAN": 3.6, "r²SCAN": 3.3}, "slopes_of_the_formation_energy": {"meV_per_%_of_biaxial_strain": {"(0 0 1)": {"HSE06": -128, "DD-r²SCAN": -139, "r²SCAN": -132}}, "meV_per_%_of_strain_under_uniaxial_stress": {"[1 0 0]": {"HSE06": -12, "DD-r²SCAN": -2, "r²SCAN": -8}}}}, {"charge": 0, "net_spin_μB": 1, "structure_in_HSE06": {"point_group_within_0.04_Å": "1", "in_words": "One Lu has 6 O at 2.14 to 2.33 Å and 1 C at 2.86 Å, and lies on a site of Hf, which in the perfect crystal has 7 neighbours at a mean 2.15 Å. One C has 1 O at 1.46 Å and 2 Hf at 2.14 to 2.22 Å, and lies 0.82 Å from a site of O, which in the perfect crystal has 3 neighbours at a mean 2.08 Å. The host's other largest moves are O by 0.61 Å. The largest moments, in μB, are 0.57 on C.", "nearest_atoms_Å": ["Lu -0.36 0.33 -1.35", "C 0.37 -0.35 1.33", "O 0.21 -0.85 2.69", "O 0.85 -1.29 -2.05", "O 1.47 1.36 -0.96", "Hf -0.97 -2.01 1.19", "O -1.04 1.80 -2.82", "Hf 2.23 0.78 0.89", "O -1.97 -0.91 -0.35", "O -1.49 1.89 -0.13", "O -1.51 -0.79 -3.04"]}, "Bader_charges_and_volumes_in_HSE06": "Lu +2.23 e and 11.6 Å³; C -0.58 e and 13.3 Å³", "elastic_dipole_eV": {"HSE06": [15.6, 11.1, 4.7, 2.8, 2.0, 2.8], "DD-r²SCAN": [16.2, 11.6, 5.7, 3.0, 2.0, 2.8], "r²SCAN": [15.3, 10.8, 5.3, 2.8, 1.8, 2.6]}, "relaxation_volume_Å3": {"HSE06": 7.3, "DD-r²SCAN": 7.9, "r²SCAN": 7.7}, "slopes_of_the_formation_energy": {"meV_per_%_of_biaxial_strain": {"(0 0 1)": {"HSE06": -217, "DD-r²SCAN": -218, "r²SCAN": -206}}, "meV_per_%_of_strain_under_uniaxial_stress": {"[1 0 0]": {"HSE06": -98, "DD-r²SCAN": -102, "r²SCAN": -97}}}}], "levels": [{"transition": "(+3/+2)", "notes": ["These charges' lowest forms are different centres, on unlike sites, along unlike axes or with their parts exchanged. So this level and its shifts hold only if the defect can move from one to the other."], "above_the_valence_band_eV": {"HSE06": 2.68, "DD-r²SCAN": 2.97, "r²SCAN": 1.79}, "growth_of_its_distance_from_the_valence_band_meV_per_GPa": {"HSE06": -41, "DD-r²SCAN": -41, "r²SCAN": -42}, "growth_of_its_distance_from_the_conduction_band_meV_per_GPa": {"HSE06": 42, "DD-r²SCAN": 49, "r²SCAN": 47}}, {"transition": "(+2/0)", "above_the_valence_band_eV": {"HSE06": 3.13, "DD-r²SCAN": 3.54, "r²SCAN": 2.31}, "growth_of_its_distance_from_the_valence_band_meV_per_GPa": {"HSE06": 14, "DD-r²SCAN": 21, "r²SCAN": 19}, "growth_of_its_distance_from_the_conduction_band_meV_per_GPa": {"HSE06": -13, "DD-r²SCAN": -14, "r²SCAN": -14}}], "agreement_of_the_methods": "Each of the defect's volumes and slopes has 3 methods. Of the 15 that aren't close to zero, they agree on every sign, and their range is a median 15% of the largest size. They differ on the order of the charges' volumes.", "series_in_HSE06": {"hydrostatic_pressure": {"volume_change_%": [-1.5, 0.0, 1.5], "pressure_GPa": [3.05, 0.0, -3.16], "band_gap_eV": [5.732, 5.718, 5.723], "charge_+3": {"change_in_formation_energy_meV": [162, 0, -209], "the_same_at_the_conduction_band_meV": [204, 0, -195], "mean_distance_from_Lu_to_its_6_nearest_O_Å": [2.184, 2.193, 2.203], "mean_distance_from_C_to_its_2_nearest_O_Å": [1.306, 1.306, 1.306]}, "charge_+2": {"change_in_formation_energy_meV": [39, 0, -76], "the_same_at_the_conduction_band_meV": [67, 0, -67], "mean_distance_from_Lu_to_its_6_nearest_O_Å": [2.195, 2.206, 2.217], "mean_distance_from_C_to_its_2_nearest_O_Å": [1.385, 1.386, 1.387]}, "charge_0": {"change_in_formation_energy_meV": [150, 0, -138], "mean_distance_from_Lu_to_its_6_nearest_O_Å": [2.209, 2.222, 2.235], "mean_distance_from_C_to_its_1_nearest_O_Å": [1.458, 1.461, 1.464]}, "(+3/+2)_between_different_centres_above_the_valence_band_eV": [2.556, 2.679, 2.812], "(+2/0)_above_the_valence_band_eV": [3.188, 3.133, 3.103]}, "biaxial_strain_on_(0 0 1)": {"strain_%": [-2.0, -1.0, 0.0, 1.0, 2.0], "stress_GPa": [-8.91, -4.41, 0.0, 4.24, 8.28], "volume_change_per_unit_strain": 1.08, "band_gap_eV": [5.882, 5.782, 5.718, 5.67, 5.63], "rise_of_the_valence_top_beyond_its_mean_slope_meV": [-37, -8, 0, -7, -28], "charge_+3": {"change_in_formation_energy_meV": [199, 125, 0, -170, -381], "the_same_at_the_conduction_band_meV": [690, 316, 0, -315, -646], "mean_distance_from_Lu_to_its_6_nearest_O_Å": [2.178, 2.185, 2.193, 2.201, 2.209], "mean_distance_from_C_to_its_2_nearest_O_Å": [1.304, 1.305, 1.306, 1.307, 1.308]}, "charge_+2": {"change_in_formation_energy_meV": [164, 104, 0, -148, -337], "the_same_at_the_conduction_band_meV": [492, 232, 0, -245, -514], "mean_distance_from_Lu_to_its_6_nearest_O_Å": [2.183, 2.194, 2.206, 2.218, 2.23], "mean_distance_from_C_to_its_2_nearest_O_Å": [1.381, 1.384, 1.386, 1.387, 1.388]}, "charge_0": {"change_in_formation_energy_meV": [422, 214, 0, -219, -442], "mean_distance_from_Lu_to_its_6_nearest_O_Å": [2.199, 2.21, 2.222, 2.235, 2.249], "mean_distance_from_C_to_its_1_nearest_O_Å": [1.459, 1.46, 1.461, 1.461, 1.461]}, "(+3/+2)_between_different_centres_above_the_valence_band_eV": [2.645, 2.659, 2.679, 2.701, 2.723], "(+2/0)_above_the_valence_band_eV": [3.262, 3.188, 3.133, 3.098, 3.081]}, "uniaxial_stress_along_[1 0 0]": {"strain_%": [-1.0, 0.0, 1.0], "stress_GPa": [-2.48, 0.0, 2.59], "volume_change_per_unit_strain": 0.49, "band_gap_eV": [5.737, 5.718, 5.7], "charge_+3": {"change_in_formation_energy_meV": [-17, 0, 3], "the_same_at_the_conduction_band_meV": [39, 0, -52], "mean_distance_from_Lu_to_its_6_nearest_O_Å": [2.191, 2.193, 2.196], "mean_distance_from_C_to_its_2_nearest_O_Å": [1.306, 1.306, 1.307]}, "charge_+2": {"change_in_formation_energy_meV": [8, 0, -19], "the_same_at_the_conduction_band_meV": [45, 0, -56], "mean_distance_from_Lu_to_its_6_nearest_O_Å": [2.201, 2.206, 2.21], "mean_distance_from_C_to_its_2_nearest_O_Å": [1.386, 1.386, 1.386]}, "charge_0": {"change_in_formation_energy_meV": [95, 0, -100], "mean_distance_from_Lu_to_its_6_nearest_O_Å": [2.215, 2.222, 2.23], "mean_distance_from_C_to_its_1_nearest_O_Å": [1.46, 1.461, 1.463]}, "(+3/+2)_between_different_centres_above_the_valence_band_eV": [2.704, 2.679, 2.658], "(+2/0)_above_the_valence_band_eV": [3.177, 3.133, 3.093]}}, "run_times": ["HSE06 relaxation and search for lower states of the perfect supercell, in the DFT code (144 atoms): 42 s on one H200.", "HSE06 relaxation and search for lower states, in the DFT code, 3 runs (144 atoms): 41 to 52 s each on one H100.", "HSE06 relaxations and searches for lower states under strain of the perfect supercell, in the DFT code, 2 runs (144 atoms): 76 to 92 s each on one H200.", "HSE06 relaxations and searches for lower states under strain of the perfect supercell, in the DFT code (144 atoms): 138 s on one H100.", "HSE06 relaxations and searches for lower states under strain, in the DFT code, 3 runs (144 atoms): 301 to 328 s each on one H100.", "DD-r²SCAN relaxation and search for lower states of the perfect supercell, in the DFT code (144 atoms): 56 s on one H200.", "DD-r²SCAN relaxation and search for lower states, in the DFT code, 3 runs (144 atoms): 62 to 68 s each on one H100.", "r²SCAN relaxation and search for lower states of the perfect supercell, in the DFT code (144 atoms): 178 s on 16 vCPUs (AMD EPYC).", "r²SCAN relaxation and search for lower states, in the DFT code, 3 runs (144 atoms): 318 to 465 s each on 16 vCPUs (Intel Xeon 6975P-C)."]}